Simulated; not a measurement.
{"formula": "Cu2MnCr3Se8", "space_group": "R-3m", "property": "magnetocrystalline anisotropy and orbital moments", "method": {"name": "r²SCAN with spin–orbit coupling, in the projected form, by second variation, summed by tetrahedra, without the spins' canting", "program": "dft", "known_error": "On 20 ferromagnetic metals in our tests, given their measured structures and orders, it had the measured easy direction for 16 and the anisotropy constant within a factor of two for 10, but another order can reverse its sign. r²SCAN has no unique form for spins that can tilt. On 60 random magnets with small cells, in the DFT code but with smearing, older PAW data and coarser k-meshes, the spin–orbit part in its multicollinear form, which we trust less, differed from the projected form's by a median of 21%, and had the other sign for 6."}, "notes": ["The anisotropy is for 0 K, and includes the dipolar energy. We haven't tested the orbital moments against measurements.", "An element's sites are numbered as they come in the structure.", "The remaining notes are on the crystal's structure and ground state.", "Without a U, r²SCAN can turn an insulating sulfide or selenide with moments into a metal, as r²SCAN did GaV₄S₈ in our tests, though most such metals had no gap in HSE06 either.", "r²SCAN can give a metal moments that are too large, or that the real one lacks, and can choose the wrong order."], "values": {"anisotropy_constant_MJ_per_m3": -0.2, "anisotropy_energy_meV_per_magnetic_atom": -0.089, "easy_plane_at_right_angles_to": "c", "direction_is_clear_of_the_k_point_error": true, "field_that_turns_it_out_of_the_plane_T": 1.1, "spin_magnetisation_T": 0.47, "orbital_moments_μB": {"spins along c": {"Cu": 0.009, "Mn": 0.022, "Cr": -0.004, "Se1": 0.009, "Se2": 0.009}, "spins along a": {"Cu": 0.011, "Mn": 0.024, "Cr": -0.006, "Se1": 0.008, "Se2": 0.01}}}, "structure": {"cell": {"a": 7.331, "c": 18.055}, "sites": [["Cu", "6c", 0, 0, 0.3733], ["Mn", "3a", 0, 0, 0], ["Cr", "9d", 0.5, 0, 0.5], ["Se", "6c", 0, 0, 0.2421], ["Se", "18h", 0.1571, 0.8429, 0.0857]], "relaxed_in": "r²SCAN", "starting_structure": "a guess, made by putting other elements into another crystal's structure, and relaxing or resizing it with learned potentials"}, "ground_state": {"method": "r²SCAN", "program": "dft", "energy_above_hull_meV_per_atom": 0, "magnetic_order": "ferromagnetic"}, "notes_on_the_results": {"notes": ["Spin–orbit coupling is added to the collinear state by second variation. In r²SCAN the spin moments within atomic spheres are Cu −0.16, Mn 3.51, Cr 2.86, Se1 −0.12, Se2 −0.14 μB. The magnetic atoms are taken to be those of Mn and Cr.", "The spins lie in the plane at right angles to c. Along c they cost 0.089 meV per magnetic atom more, so K = −0.204 MJ/m³, to within about 0.066 from the k-points and how they are summed.", "In meV per magnetic atom, the energy along a less that along c is made of −0.097 from spin–orbit coupling in second variation with smearing, +0.005 from removing the smearing and +0.003 from the dipolar fields between the atoms (without a sample's shape). Half the change in each element's spin–orbit energy is Cu +0.017, Mn +0.004, Cr −0.011, Se −0.105. That splits what two elements cause together equally between them, and would add up to the first part if second order were exact.", "Orbital moments are means over a site's atoms, projected on orthogonalised (Löwdin) atomic orbitals, in second variation, and positive where parallel to the atom's spin.", "As a magnet it has no easy axis, and so no magnetic hardness.", "The dipolar part is summed over the spin density of the run without spin–orbit coupling. It leaves out each atom's field on itself, taking an atom to be all the points that lie nearest to it.", "In its projected form, r²SCAN sees the spin density only along the direction that is being tested, so a tilt of the spins away from that direction has no exchange field. Symmetry lets the spins cant when they lie along some of these directions. The projected form leaves out the energy of that canting, which can exceed the whole anisotropy, and reverse its sign.", "The finest k-mesh has 3,375 points. The directions' energies are summed on it by tetrahedra, which have no smearing but converge more slowly with the k-mesh. The density, the spin and orbital moments and the elements' shares have a Gaussian smearing of 0.1 eV. The PAW data and the cutoff, of 528 eV, are the defaults of the DFT code."]}, "run_times": {"this_property": ["r²SCAN single point (14 atoms, 5×5×5 k-mesh, spin-polarised): 38 s on 4 vCPUs (Intel Xeon).", "NumPy and SciPy, dipolar sum over the spin density: 14 s on 4 vCPUs (Intel Xeon).", "r²SCAN single point with force-theorem magnetic anisotropy, continued from the converged state, 2 runs (14 atoms, 5×5×5 k-mesh, spin-polarised): 5.5 min (10×10×10 k-mesh for the non-self-consistent bands) and 13 min (15×15×15 k-mesh for the non-self-consistent bands) on 4 vCPUs (Intel Xeon).", "Together these used 76 vCPU-minutes."]}}